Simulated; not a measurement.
{"what": "One Ar atom of 25 eV hits Si(111), with one OH on each top Si atom, along the normal, as an ion from a plasma would", "aimed_at": "a point 0.1 Å from the highest Si atom", "series": "Other records change one of the energy, the projectile, the angle, the aim and the surface.", "method": "Born–Oppenheimer dynamics on r²SCAN forces from plane-wave PAW DFT in VASP, at a cutoff of 400 eV, with the PAW files Si_GW, H_GW, O_GW_new and Ar_GW, one k-point off Γ, Gaussian smearing of 0.08 eV and no dipole correction. Our script moved the atoms by velocity Verlet, with a varying time step. The slab was relaxed in r²SCAN, to forces of 0.03 eV/Å, and starts at rest, with no thermal or zero-point motion. The Ar arrives as a neutral atom with 25 eV far from the surface, and stands for an ion that has been neutralised on its way in. The atoms at the slab's back are on weak springs, with friction and a mass of at least 16 daltons, so that they take up the shock as a deep solid would. Atoms over 4.3 Å to the side of the first contact have a weaker friction, which takes up what would have spread sideways, unless the projectile has touched them or they're off their sites. Spin-polarised states are tried as atoms come loose. They're also tried every 70 steps while a bond is broken. If a trial's state is lower, and the atom or group that gains the moment is loose, that gets the difference back as motion, having been pulled back by too high a state. Otherwise the difference is lost. Whatever comes clear of the slab is taken out of the cell, and its energy is corrected for the rest of its way by calculating it and the slab apart. The run ends 60 fs after the last atom had 1 eV or was on its way out, or at a limit of time or steps. It goes on for up to 510 fs after the hardest collision while a halogen, or a projectile heavier than He, is driven in and most of the energy is potential, since it may then rebound. If a bond has changed, an atom other than H is over 2 Å from its place, or the slab has gained or lost an atom, it's then relaxed with its back held, which is a sudden quench.", "surface": "The slab was cut from the bulk crystal, with 3 bilayers and an H-capped back. The lowest bilayer and its H are held. The best arrangements from annealing with the learned potential PET-MAD-S were at most 0.01 eV lower in DFT. The full, ordered layer is an idealised ending. For this impact it was thickened by 3.1 Å of its crystal. The cell is Si₇₂O₉H₁₈, over 115 Å², and 13.8 Å thick. Here only 27 atoms count as its back, and the rest are free.", "known_errors": "This is one trajectory, and no yield or mean. The first collision changes smoothly with the aim and the energy, but what leaves and what damage stays can change wholly with a shift of a few tenths of an Å, as a real surface's vibrations would bring. The surface is undamaged, where one under a plasma is soon disordered. The electrons stay in their ground state, so an ion's neutralisation energy and any heating of the electrons are left out. Along the part of its path that lies no more than 1 Å outside the slab, Lindhard and Scharff's formula puts the projectile's loss to them at 0.2 eV (under 1% of its energy), which is only a rough guide for so slow an atom. The usual cells' sizes and frictions were tested with the learned potential NEP89 and a ZBL repulsion, on 780 impacts of Ar at 25 to 75 eV on 13 surfaces, against cells of about 800 to 1,500 atoms, which for the amorphous ones were wider but no deeper. The projectile's fate was the same in 97%, and the energy that it kept differed by a mean 0.4% of the impact's. Where either cell lost an atom off its top, both lost as many in about 70%. The counts of broken bonds differed by 28% of their mean. This sort of impact hasn't been checked against measurements.", "doubts": ["Some of these results are doubtful; see the notes after them."], "depths": "Depths count down from the host's top, which is the highest atom of its own elements in the slab at rest, outside any loose molecule, and are negative above that. Bonds are judged by distance.", "first_atoms_near_the_line_of_flight_in_r²SCAN": [{"atom": "H", "depth_Å": -2.14, "off_the_line_by_Å": 0.7, "bonded_to": "1 O", "its_shortest_bond_Å": 0.97, "Bader_charge_e": 0.67}, {"atom": "O", "depth_Å": -1.67, "off_the_line_by_Å": 0.18, "bonded_to": "1 Si and 1 H", "its_shortest_bond_Å": 0.97, "Bader_charge_e": -1.48}, {"atom": "Si", "depth_Å": 0.0, "off_the_line_by_Å": 0.1, "bonded_to": "3 Si and 1 O", "its_shortest_bond_Å": 1.67, "Bader_charge_e": 0.77}, {"atom": "Si", "depth_Å": 7.05, "off_the_line_by_Å": 0.1, "bonded_to": "4 Si", "its_shortest_bond_Å": 2.35}], "outcome_in_r²SCAN": "The Ar is reflected, and keeps 0.44 eV (1.7% of its energy). Nothing else leaves within 349 fs. Once relaxed, atoms of the slab that have moved by over 1 Å: 2 Si, 1 O and 1 H (the deepest began 7.0 Å beneath the host's top). The furthest move is 5.41 Å. Bonds between its remaining atoms that are broken: 4 Si–Si, 1 Si–O and 1 O–H. New ones: 6 Si–Si, 2 Si–O and 1 Si–H (1.48 to 2.75 Å).", "the_trajectory_in_r²SCAN": {"fs": 349, "steps": 400, "the_projectile's_greatest_depth_Å": -2.56, "its_closest_approaches_Å": {"H": 1.66, "O": 1.61, "Si": 2.94}, "falls_to_a_lower_electronic_state": ["0.01 eV at 77 fs"], "what_came_clear": [{"what": "Ar", "through": "the top", "clear_after_fs": 274, "kinetic_energy_far_away_eV": 0.44, "degrees_from_the_normal": 26, "turned_by_degrees": 154, "cost_of_the_rest_of_its_way_when_taken_out_eV": 0.02}], "greatest_kinetic_energy_of_one_of_the_slab's_atoms_eV": {"Si": {"in_the_trajectory": 15.19, "from_a_head-on_collision_of_two_free_atoms": 24.24}, "O": {"in_the_trajectory": 5.32, "from_a_head-on_collision_of_two_free_atoms": 20.42}, "H": {"in_the_trajectory": 1.58, "from_a_head-on_collision_of_two_free_atoms": 2.4}}, "where_the_energy_is_at_the_end_eV": {"the_motion_of_all_that_left": 0.44, "the_motion_of_all_that_stayed": 4.02, "potential_energy": 11.49, "taken_up_by_friction": 9.41, "lost_in_changes_of_electronic_state": 0.01, "lost_by_the_total's_error": -0.37}, "some_steps": {"columns": ["fs", "the projectile's depth, Å", "its kinetic energy, eV", "its nearest atom, Å", "the slab's kinetic energy, eV", "the potential energy, eV"], "rows": [[1.2, -5.02, 25.01, "H 2.96", 0.0, -0.01], [7.1, -4.37, 24.85, "H 2.34", 0.0, 0.15], [13.0, -3.72, 22.93, "H 1.80", 0.1, 1.93], [20.3, -3.05, 11.39, "O 1.62", 3.64, 9.92], [21.4, -2.97, 9.24, "O 1.61", 4.71, 11.01], [44.6, -2.59, 0.5, "H 2.35", 17.8, 6.7], [82.7, -2.81, 0.5, "H 2.87", 10.55, 13.81], [123.3, -3.08, 0.39, "H 2.53", 4.26, 15.8], [164.0, -3.46, 0.37, "H 2.68", 4.98, 13.12], [205.1, -3.95, 0.43, "H 2.43", 4.58, 12.4], [245.4, -4.48, 0.46, "H 3.11", 4.55, 11.94], [286.1, null, null, null, 5.19, 10.84], [326.7, null, null, null, 3.37, 12.34]]}}, "the_hardest_collision": {"about": "The step with the greatest force on the projectile, before anything had left. Its potential energy counts from the slab at rest and the projectile far away, and is a single point in each method on r²SCAN's structures. ", "fs": 21.4, "depth_Å": -2.97, "nearest_atom": "O", "distance_Å": 1.61, "r²SCAN_force_eV_per_Å": 27.9, "the_projectile's_kinetic_energy_eV": 9.24, "potential_energy_eV": {"r²SCAN": 11.01, "r²SCAN+rVV10": 10.9, "PBEsol": 10.44, "RPBE": 11.27}, "the_methods'_spread": "0.83 eV, which is 3% of the impact's energy"}, "afterwards": {"about": "The slab was relaxed in r²SCAN to forces of 0.07 eV/Å, which can leave a few tenths of an eV of strain. The lasting energy is that of this slab, and of each atom or group that was taken out, relaxed and at rest, over the untouched slab's and the free projectile's. The other methods' are single points on r²SCAN's structures. One k-point couples the damage to its periodic images, so each method's value includes +0.06 eV, by which a shifted 2×2 mesh changes r²SCAN's on the same structures.", "lasting_energy_eV (negative is downhill)": {"r²SCAN": 5.26, "r²SCAN+rVV10": 5.2, "PBEsol": 4.35, "RPBE": 4.91}, "methods_on_its_sign": "they agree", "starting_places_with_no_like_atom_within_1_Å": "2 Si, 1 O and 1 H", "the_furthest_moves_of_over_1_Å": ["Si from -0.09 -0.03 0.00 to -0.07 0.24 -5.40", "H from -0.09 0.70 2.14 to -0.11 -1.15 0.11", "O from -0.09 -0.15 1.67 to -0.09 0.82 -0.39", "Si from -0.10 0.00 -7.05 to -0.10 -0.98 -7.36"]}, "starting_structure": {"about": "36 atoms at and beneath the first contact, relaxed in r²SCAN. All places are in Cartesian Å, with x and y from the aim, and z from the host's top. The line of flight crosses x = y = 0 at z = 0.00.", "cell": [[5.766, 9.986, 0.0], [-11.531, 0.0, 0.0], [0.0, 0.0, 27.8]], "r²SCAN_gap_on_these_k-points_eV": 1.62, "atoms": ["H -2.00 -2.64 2.15", "H 3.75 0.69 2.14", "H -2.01 4.01 2.14", "H -0.09 0.70 2.14", "H 1.85 -2.63 2.14", "H -3.94 0.70 2.14", "H 1.85 4.03 2.14", "O -0.09 -0.15 1.67", "O 1.83 3.18 1.67", "O -2.01 3.17 1.67", "O 3.75 -0.16 1.67", "O 1.83 -3.48 1.67", "O -3.94 -0.15 1.67", "O -2.01 -3.49 1.67", "Si -0.09 -0.03 0.00", "Si 3.75 -0.04 0.00", "Si 1.83 3.29 0.00", "Si 1.83 -3.36 0.00", "Si -2.02 3.29 0.00", "Si -2.02 -3.36 0.00", "Si -3.94 -0.03 0.00", "Si 1.83 1.08 -0.77", "Si -0.09 -2.24 -0.77", "Si -2.02 1.08 -0.77", "Si 3.75 -2.24 -0.78", "Si -0.09 4.41 -0.77", "Si -3.94 -2.24 -0.77", "Si 1.83 1.11 -3.12", "Si -0.09 -2.22 -3.12", "Si -2.02 1.11 -3.13", "Si 3.75 -2.22 -3.13", "Si -0.09 4.44 -3.12", "Si -3.94 -2.22 -3.12", "Si 1.83 -1.11 -3.91", "Si -0.09 2.22 -3.91", "Si -2.02 -1.11 -3.91"]}, "notes_on_the_results": {"doubts": ["The run reached its limit of steps at 349 fs, so more might yet have happened."]}, "run_times": ["r²SCAN relaxation in VASP (99 atoms): 453 s on 32 vCPUs (AMD EPYC).", "single points of a free atom or molecule in VASP, in several spin states (r²SCAN) (1 atoms): 32 s on 16 vCPUs (AMD EPYC).", "a leg of a r²SCAN trajectory in VASP, 3 runs (100 atoms): 1,249 to 7,254 s each on 32 vCPUs (AMD EPYC).", "single points in VASP (r²SCAN, r²SCAN+rVV10, PBEsol, RPBE), 3 runs (99 to 100 atoms): 210 to 414 s each on 32 vCPUs (AMD EPYC, Intel Xeon).", "single points of a free atom or molecule in VASP, in several spin states (r²SCAN, r²SCAN+rVV10, PBEsol, RPBE) (1 atoms): 54 s on 16 vCPUs (AMD EPYC).", "r²SCAN relaxation in VASP, after an impact (99 atoms): 2,344 s on 32 vCPUs (AMD EPYC).", "single point in VASP (r²SCAN), 2 runs (99 atoms): 106 to 118 s each on 32 vCPUs (AMD EPYC, Intel Xeon).", "r²SCAN single point in VASP, with Bader's charges by critic2 (99 atoms): 148 s on 32 vCPUs (AMD EPYC)."]}